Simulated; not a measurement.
{"formula": "Fr2NbTe3O12", "space_group": "R-3m", "property": "magnetic ground state among collinear orders", "method": {"name": "r²SCAN", "program": "dft", "known_error": "On oxides and halides that come out as metals without a U in our tests, it told rightly whether a magnet has a net moment or is an antiferromagnet in 25 of 44, and gave moments to 32 of 38 that have no magnetic order."}, "notes": ["The values leave out spin–orbit coupling.", "Nearly all the compounds of Fr from which the hull is built are copies of like elements' compounds, so a missing competing phase is likelier than usual."], "caution": "Some of these results are doubtful; see the notes after them.", "structure": {"cell": {"a": 7.34, "c": 18.028}, "sites": [["Fr", "6c", 0, 0, 0.3733], ["Nb", "3a", 0, 0, 0], ["Te", "9d", 0.5, 0, 0.5], ["O", "18h", 0.1282, 0.8718, 0.9371], ["O", "18h", 0.1287, 0.8713, 0.189]], "relaxed_in": "r²SCAN", "starting_structure": "a guess, made by putting other elements into another crystal's structure, with its cell estimated from like compounds, by learned potentials and a fit to DFT's volumes"}, "values": {"magnetic_order": "none", "kind_of_order_is_decided_in_this_method": true, "net_moment_μB_per_formula_unit": 0.0}, "ground_state": {"method": "r²SCAN", "program": "dft", "energy_above_hull_meV_per_atom": 0}, "notes_on_the_results": {"notes": ["No lower state came from starting with parallel spins.", "The ground state's Fermi level lies about 1.0 eV above a gap of about 1.8 eV, with 1 electron between them for every 18 atoms.", "By the formula's charges, its Te has a partly filled s shell, so in the real crystal those ions may split into two valences and open a gap. In our tests BaBiO₃, SrBiO₃ and BiO₂ were metals with one Bi site, but had gaps in lower forms with two."]}}